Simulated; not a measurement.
{"formula": "Na2ZrBr6", "space_group": "P-31m", "property": "effective masses", "method": {"name": "r²SCAN+rVV10 without spin–orbit coupling or phonons, as the bare bands' conductivity masses, averaged over each edge's carriers at 300 K", "program": "The DFT code and BoltzTraP2 26.3.1"}, "notes": ["A carrier's mass is the harmonic mean over directions.", "The distance to the next band is the least at one k-point, among the states within 0.1 eV of the edge.", "The remaining notes are on the crystal's structure and ground state.", "The gap of a halide in r²SCAN+rVV10 is typically 25 to 35% too narrow, by our tests."], "caution": "Some of these results are doubtful; see the notes after them.", "structure": {"cell": {"a": 7.079, "c": 6.291}, "sites": [["Na", "2c", "1/3", "2/3", 0], ["Zr", "1a", 0, 0, 0], ["Br", "6k", 0.3031, 0, 0.2453]], "relaxed_in": "r²SCAN+rVV10", "starting_structure": "a guess, made by putting other elements into another crystal's structure, and relaxing or resizing it with learned potentials"}, "values": {"electron_mass_mₑ": 4.6, "electron_masses_by_direction_mₑ": {"in the ab plane": 3.6, "along c": 9.9}, "electron_density_of_states_mass_mₑ": 11, "effective_density_of_conduction_states_at_300_K_per_cm3": 9.2e+20, "conduction_bottom_at": "L", "distance_to_the_next_conduction_band_eV": 0.0, "hole_mass_mₑ": 1.2, "hole_masses_by_direction_mₑ": {"in the ab plane": 4.2, "along c": 0.51}, "hole_density_of_states_mass_mₑ": 2.2, "effective_density_of_valence_states_at_300_K_per_cm3": 8.1e+19, "valence_top_at": "Γ", "distance_to_the_next_valence_band_eV": 0.2}, "ground_state": {"method": "r²SCAN+rVV10", "program": "dft", "energy_above_hull_meV_per_atom": 0, "magnetic_order": "none"}, "notes_on_the_results": {"on_the_method": {"known_error": "We have no test on bands as narrow as its electrons', whose masses depend strongly on the functional, and whose real carriers often hop as small polarons, while in our tests the holes' masses of nine semiconductors were 13% off HSE06's."}}, "run_times": {"this_property": ["r²SCAN+rVV10 single point with band energies (9 atoms, 4×4×4 k-mesh, bands at 37 k-points): 12 s on 4 vCPUs (Intel Xeon).", "r²SCAN+rVV10 single point with band energies, 4 runs (9 atoms, 4×4×4 k-mesh): from 11 s (bands at 219 k-points) to 26 s (bands at 320 k-points) on 16 vCPUs (Intel Xeon), summing to 64 s.", "BoltzTraP2, band interpolation and Boltzmann transport (9 atoms, 9 bands, 349 irreducible k-points): 5 s on 4 vCPUs (Intel Xeon).", "Together these used 18 vCPU-minutes."]}}